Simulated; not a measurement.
{"series": "Local modes of N_Si(-1) across hosts", "what_changes": "the host", "about": "These values are gathered from the members' own records, and the series may have further members that aren't given here. A pair of members is compared in the methods that have both. The methods disagree on it if two put it in opposite orders, each by more than any stated margin, and it's otherwise too close to tell if one is within that margin. Signs are counted likewise. A percentage is null where the mean size is within the margin. Agreement between methods doesn't show that they're right.", "quantities": [{"quantity": "the harmonic wavenumber of the highest local vibrational mode of the defect's light atoms and their neighbours, in cm⁻¹", "methods_and_checks": ["Plane-wave PAW DFT in VASP, by finite displacements, in cells of 64 to 224 sites. Each method relaxes the defect itself, on one fixed lattice. A mode counts as local only outside the host's phonon bands, so a defect with none may still vibrate faster than one whose mode lies in a gap between them. Another method's value is for the mode that is highest in r²SCAN, though it may not be that method's own highest. It's r²SCAN's value times their ratio, which may be from a smaller cell or fewer k-points. A small v is a vacancy. For modes of heavier atoms, r²SCAN passed a check against 45 measured lines in semiconductors, with none in an oxide. It found no mode for one. Its harmonic values of the rest were 2.0% off on average and 9% at worst, and its changes between defects in one host were 8% off, with the right sign in 269 of the 270 that were over 3%. HSE06 was about 2% off, and PBEsol and RPBE 3 to 4% too low."], "members": [{"member": "silicon", "note": "In r²SCAN it lies 32% above the host's phonon bands. The light atom with the largest share is N (78%), which is nearest to Si at 1.83 Å and Si at 1.83 Å.", "r²SCAN": 683.0, "HSE06": 707.0, "PBEsol": 680.0, "RPBE": 668.0}, {"member": "β-Si₃N₄", "note": "In r²SCAN it lies 1% above the host's phonon bands, but so near them that the longest longitudinal optical waves, which the cell lacks, may reach it. The light atom with the largest share is N (34%), which is nearest to N at 1.33 Å and N at 1.37 Å. The defect has another mode, which lies higher and above the bands, but has no value here.", "r²SCAN": 1133.0, "HSE06": 1249.0, "PBEsol": 1132.0, "RPBE": 1105.0}], "agreement": {"margin": 10.0, "all methods": {"on_each_member's_sign": {"agree": 2, "disagree": 0}, "on_each_pair's_order": {"agree": 1, "disagree": 0}}, "HSE06 against r²SCAN": {"on_each_member's_sign": {"agree": 2, "disagree": 0}, "on_each_pair's_order": {"agree": 1, "disagree": 0}, "mean_difference": 70.0, "mean_absolute_difference_as_percent_of_the_mean_size": 7.7, "mean_absolute_difference_in_changes_between_members_as_percent_of_their_mean_size": 20.4}, "PBEsol against r²SCAN": {"on_each_member's_sign": {"agree": 2, "disagree": 0}, "on_each_pair's_order": {"agree": 1, "disagree": 0}, "mean_difference": -2.0, "mean_absolute_difference_as_percent_of_the_mean_size": 0.2, "mean_absolute_difference_in_changes_between_members_as_percent_of_their_mean_size": 0.4}, "RPBE against r²SCAN": {"on_each_member's_sign": {"agree": 2, "disagree": 0}, "on_each_pair's_order": {"agree": 1, "disagree": 0}, "mean_difference": -21.5, "mean_absolute_difference_as_percent_of_the_mean_size": 2.4, "mean_absolute_difference_in_changes_between_members_as_percent_of_their_mean_size": 2.9}}}]}